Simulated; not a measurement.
{"formula": "LiBa2GaO4", "space_group": "P2_1/m", "property": "Bader charges", "method": {"name": "r²SCAN, with Bader's analysis of the density", "program": "our DFT code", "known_error": "In our tests on over 100 crystals, our DFT code's and VASP's mean charges of an element differed by 0.01 e in the median, and by about 0.3 e at most, in perchlorates, where our DFT code's match a calculation with all the electrons."}, "notes": ["A Bader charge is not an oxidation state: in a salt it's usually smaller, and in an alloy it also counts how the atoms share the space.", "Our own script averages the atoms' charges, and gives any maximum of the density on a bond between two like atoms of a non-metal or metalloid to those atoms.", "The remaining notes are on the crystal's structure and ground state.", "The gap in r²SCAN is typically 20 to 30% too narrow, by our tests."], "structure": {"cell": {"a": 6.226, "b": 5.846, "c": 7.249, "beta": 109.75}, "sites": [["Li", "2e", 0.1647, 0.25, 0.3545], ["Ba", "2e", 0.703, 0.25, 0.4193], ["Ba", "2e", 0.767, 0.25, 0.9412], ["Ga", "2e", 0.2135, 0.25, 0.793], ["O", "2e", 0.3857, 0.25, 0.0577], ["O", "2e", 0.3826, 0.25, 0.6196], ["O", "4f", 0.0142, 0.0036, 0.7362]], "relaxed_in": "r²SCAN", "starting_structure": "a guess, made by putting other elements into another crystal's structure, and relaxing or resizing it with learned potentials"}, "values": {"mean_charges_e": {"Li": 0.89, "Ba": 1.54, "Ga": 1.8, "O": -1.44}, "mean_basin_volumes_Å3": {"Li": 3.2, "Ba": 23.5, "Ga": 8.8, "O": 16.3}}, "ground_state": {"method": "r²SCAN", "program": "our DFT code", "energy_above_hull_meV_per_atom": 0, "magnetic_order": "none"}, "run_times": {"this_property": ["Our DFT code, r²SCAN single point with Bader charges (16 atoms, 160 k-points): 7 s on 16 vCPUs (AMD EPYC)."]}}